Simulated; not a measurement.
{"material": "P4₁2₁2 SiO₂(101) on P-3m1 Tm₂O₂S(0001)", "family": "junctions of semiconductors and insulators", "design": {"substrate": "Tm2O2S", "film": "SiO2 P4_12_12", "fit": 1}, "method": "One abrupt interface between two stoichiometric slabs in vacuum, at 0 K, with the film strained to the substrate. Indices are on the axes of each space group's standard setting. Each crystal was relaxed beforehand in r²SCAN+rVV10 in VASP. The learned potential PET-MAD ranked its faces and endings, and with D3 chose the arrangement, and but for magnetic metals and some other magnets set the film's thinning and inner displacements and each slab's far face, which DFT holds as they are. r²SCAN+rVV10 in our DFT code (PAW, 480 eV, dipole correction) relaxed up to 6 Å on each side of the interface, and the same atoms of each slab alone, for up to three pairs of endings. The values are those of the pair with the highest work of separation less the cost of its two cuts, which is the potential's less what the bare slabs gain in DFT. Band edges are those of the unstrained bulk crystals in HSE06, plus any spin–orbit shift from r²SCAN in VASP, lined up by the atoms' potentials in each slab's middle, and followed to the interface along any field there.", "check_against_measurements": {"summary": "The valence offsets were compared with published measurements on 103 pairs, whatever face was measured, and the conduction offsets on 40, many of them derived from measured gaps. They were 0.91 and 0.93 eV off (root mean square). Half of the valence offsets were within 0.38 eV, but 19 missed by over 1 eV, and the worst by 3.9 eV. Sorted afterwards, those with a face that is said to be made neutral by a partly filled plane, or with a warning of a field, did no better than predicting no change, and those with a gap of over 6 eV were about 1.2 eV off. The work and the dipole are unchecked. About a fifth of the library was added after this comparison: most of its magnets, ordered alloys and semimetals, every crystal of over 24 atoms, and those with Pr, Nd or a noble gas.", "properties": {"valence offset": {"bar": "missed, with a mean error in a change of 0.92 eV, against a bar of 0.35 and 1.76 for predicting no change", "least_change_taken_as_resolved": "0.95 eV"}, "conduction offset": {"bar": "missed, with a mean error in a change of 0.70 eV, against a bar of 0.35 and 1.42 for predicting no change", "least_change_taken_as_resolved": "0.95 eV"}}}, "known_limit": "Where our DFT code holds a lanthanide's 4f shell in the core, it uses pslibrary's PAW files with an added f projector. That projector was set by agreement with VASP, so a repeat in VASP isn't wholly independent.", "warnings": ["The 4f electrons of Tm are held in the core, as for a trivalent atom, by pslibrary's PAW files with an added f projector that was set by agreement with VASP.", "Nothing tests how far the two crystals would react in time, or whether this interface could be grown. Other faces, endings or oxygen contents can give very different values."], "caution": "Some of these results are doubtful; see the notes after them.", "substrate": {"formula": "Tm2O2S", "space_group": "P-3m1", "lattice_lengths_A": [3.705, 3.705, 6.474], "face": "(0001)", "cells_in_the_ending": 1, "outer_planes_before_relaxing": "O, Tm at 0.6 Å, S at 2.4 Å", "on_the_relaxed_bare_face": "each element's outermost atom lies at a depth of 0.0 Å for O, 0.6 Å for Tm and 2.4 Å for S", "hse06_gap_eV": 4.13, "r2scan_rvv10_gap_without_spin_orbit_coupling_eV": 3.45, "spin_orbit_coupling_included": true, "bare_ionisation_energy_eV": 5.89, "bare_electron_affinity_eV": 1.76}, "film": {"formula": "SiO2", "space_group": "P4_12_12", "lattice_lengths_A": [4.954, 4.954, 6.855], "face": "(101)", "cells_in_the_ending": 1, "outer_planes_before_relaxing": "O, SiO at 1.5 Å, SiO₂ at 2.0 Å, SiO₂ at 2.5 Å", "on_the_relaxed_bare_face": "each element's outermost atom lies at a depth of 0.0 Å for O and 1.1 Å for Si", "note": "The lattice lengths are the unstrained crystal's, and the bare levels the strained film's.", "hse06_gap_eV": 7.56, "r2scan_rvv10_gap_without_spin_orbit_coupling_eV": 6.27, "spin_orbit_coupling_included": false, "bare_ionisation_energy_eV": 11.52, "bare_electron_affinity_eV": 3.96}, "fit": "2 cells of SiO₂(101) on 7 of Tm₂O₂S(0001), with [1-1-1] along [5-4-10], in 83.2 Å² and 225 atoms; the film is strained by +0.4% and −1.1% in the plane and +0.1% along its normal", "values": {"valence_offset_eV": -3.09, "conduction_offset_eV": 0.34, "work_of_separation_J_per_m2": 2.3, "shortest_distance_across_A": 1.62, "interface_dipole_eV": 2.54, "alignment": "straddling (type I), with the lower conduction edge in Tm₂O₂S and the higher valence edge in Tm₂O₂S"}, "standard_errors": {}, "definitions": {"valence_offset_eV": "The film's valence edge less the substrate's.", "conduction_offset_eV": "The film's conduction edge less the substrate's.", "work_of_separation_J_per_m2": "The energy to part the interface into two relaxed slabs, with the film still strained.", "shortest_distance_across_A": "The shortest distance between an atom of the substrate and one of the film.", "interface_dipole_eV": "How far joining raises the film's levels against the substrate's, from where a common vacuum level puts them."}, "search": ["the learned potential PET-MAD, with D3's dispersion, relaxed 32 placings, and has a work of separation of 2.25 J/m² for this one", "Tm₂O₂S ends, before relaxing and in one cell of its face, in O, Tm at 0.6 Å, S at 2.4 Å", "SiO₂ ends, before relaxing and in one cell of its face, in O, SiO at 1.5 Å, SiO₂ at 2.0 Å, SiO₂ at 2.5 Å", "SiO₂ is chiral, and the search may have laid it in either hand", "the potential has no spin, and was given Y in place of Tm"], "other_endings": [], "bonding": "shortest distance across 1.62 Å (Si–O, the film's atom first); contacts within 1.17 times their covalent radii and 0.7 Å of both atoms' shortest: Si–O 2.4 per nm² at 1.62–1.65 Å, O–Tm 9.6 per nm² at 2.23–2.71 Å, Si–Tm 1.2 per nm² at 3.03 Å", "structure": {"cell_A": [[-1.853, 9.627, 0.0], [-7.411, -6.418, 0.0], [0.0, 0.0, 53.76]], "symbols": "O Tm S Tm O O Tm S Tm O O Tm S Tm O O Tm S Tm O O Tm S Tm O O Tm S Tm O O Tm S Tm O O Tm S Tm O O Tm S Tm O O Tm S Tm O O Tm S Tm O O Tm S Tm O O Tm S Tm O O Tm S Tm O O Tm S Tm O O Tm S Tm O O Tm S Tm O O Tm S Tm O O Tm S Tm O O Tm S Tm O O Tm S Tm O O Si O O Si O O Si O O Si O O Si O O Si O O Si O O Si O O Si O O Si O O Si O O Si O O Si O O Si O O Si O O Si O O Si O O Si O O Si O O Si O O Si O O Si O O Si O O Si O O Si O O Si O O Si O O Si O O Si O O Si O O Si O O Si O O Si O O Si O O Si O O Si O O Si O O Si O O Si O O Si O", "substrate_atoms": 105, "positions_from_the_learned_potential_A": [[-5.56, -1.07, 7.35], [-3.71, -2.14, 7.97], [-5.56, -3.21, 9.87], [-5.56, -1.07, 11.76], [-3.71, -2.14, 12.38], [-5.56, -1.07, 14.05], [-3.71, -2.14, 14.62], [-5.56, -3.21, 16.45], [-5.56, -1.07, 18.29], [-3.71, -2.14, 18.85], [-5.57, -1.06, 20.59], [-3.72, -2.13, 21.19], [-5.56, -3.16, 22.99], [-5.49, -0.88, 25.39], [-3.84, -2.37, 25.45], [-7.41, 2.14, 7.35], [-5.56, 1.07, 7.97], [-7.41, 0.0, 9.87], [-7.41, 2.14, 11.76], [-5.56, 1.07, 12.38], [-7.41, 2.14, 14.05], [-5.56, 1.07, 14.62], [-7.41, -0.0, 16.45], [-7.41, 2.14, 18.29], [-5.56, 1.07, 18.85], [-7.4, 2.11, 20.59], [-5.55, 1.08, 21.21], [-7.39, -0.07, 23.19], [-7.44, 2.16, 24.94], [-5.51, 1.37, 25.48], [-3.71, 2.14, 7.35], [-1.85, 1.07, 7.97], [-3.71, 0.0, 9.87], [-3.71, 2.14, 11.76], [-1.85, 1.07, 12.38], [-3.71, 2.14, 14.05], [-1.85, 1.07, 14.62], [-3.71, -0.0, 16.45], [-3.71, 2.14, 18.29], [-1.85, 1.07, 18.85], [-3.69, 2.14, 20.6], [-1.86, 1.06, 21.2], [-3.76, 0.05, 23.09], [-3.53, 2.0, 25.21], [-1.59, 1.01, 25.38], [-5.56, 5.35, 7.35], [-3.71, 4.28, 7.97], [-5.56, 3.21, 9.87], [-5.56, 5.35, 11.76], [-3.71, 4.28, 12.38], [-5.56, 5.35, 14.05], [-3.71, 4.28, 14.62], [-5.56, 3.21, 16.45], [-5.56, 5.35, 18.29], [-3.71, 4.28, 18.85], [-5.55, 5.36, 20.58], [-3.72, 4.28, 21.19], [-5.51, 3.2, 23.03], [-5.64, 5.31, 24.81], [-3.69, 4.63, 26.22], [-7.41, -4.28, 7.35], [-7.41, 4.28, 7.97], [-0.0, 0.0, 9.87], [-7.41, -4.28, 11.76], [-7.41, 4.28, 12.38], [-7.41, -4.28, 14.05], [-7.41, 4.28, 14.62], [0.0, 0.0, 16.45], [-7.41, -4.28, 18.29], [-7.41, 4.28, 18.85], [-7.44, -4.26, 20.6], [-7.41, 4.28, 21.18], [-1.85, 9.57, 22.94], [-7.33, -4.38, 24.7], [-7.4, 4.27, 25.37], [-1.85, 5.35, 7.35], [-7.41, -2.14, 7.97], [-1.85, 3.21, 9.87], [-1.86, 5.35, 11.76], [-7.41, -2.14, 12.38], [-1.85, 5.35, 14.05], [-7.41, -2.14, 14.62], [-1.85, 3.21, 16.45], [-1.85, 5.35, 18.29], [-7.41, -2.14, 18.85], [-1.85, 5.34, 20.6], [-7.41, -2.13, 21.2], [-1.91, 3.34, 23.24], [-1.8, 5.63, 25.12], [-7.04, -2.69, 26.18], [-1.85, -1.07, 7.35], [-1.85, 7.49, 7.97], [-3.71, 6.42, 9.87], [-1.86, -1.07, 11.76], [-1.85, 7.49, 12.38], [-1.85, -1.07, 14.05], [-1.85, 7.49, 14.62], [-3.71, 6.42, 16.45], [-1.85, -1.07, 18.29], [-1.85, 7.49, 18.85], [-1.86, -1.08, 20.59], [-1.85, 7.48, 21.18], [-3.68, 6.37, 23.08], [-2.06, -1.08, 24.9], [-2.07, 7.66, 25.48], [-4.62, 2.93, 46.41], [-4.61, 2.03, 45.17], [-5.44, 0.55, 45.21], [-7.77, 3.11, 44.63], [-4.41, -2.89, 44.29], [-2.94, 6.0, 44.4], [-3.09, -2.06, 44.36], [-3.31, 7.61, 44.16], [-5.26, 2.77, 43.81], [-6.28, 5.23, 43.98], [-6.61, 3.6, 43.67], [-5.78, -0.07, 42.62], [-7.1, 3.57, 42.14], [-2.96, 7.43, 41.09], [-3.8, 6.05, 41.08], [-4.21, -0.87, 40.67], [-7.3, 4.1, 40.65], [-3.96, 3.46, 40.56], [-6.03, 4.97, 40.17], [-4.42, 4.93, 40.09], [-6.33, 0.51, 40.07], [-7.51, 2.84, 39.68], [-7.7, 1.23, 39.64], [-3.94, 5.25, 38.58], [-8.08, 0.8, 38.14], [-3.91, 4.68, 37.07], [-4.76, 3.3, 37.04], [-5.16, -3.62, 36.65], [-8.26, 1.35, 36.63], [-4.92, 0.71, 36.54], [-6.98, 2.22, 36.16], [-5.38, 2.18, 36.07], [-4.5, 5.78, 36.05], [-3.83, -1.52, 35.66], [-4.02, -3.12, 35.63], [-4.9, 2.5, 34.56], [-4.4, -3.55, 34.12], [-4.87, 1.93, 33.06], [-5.71, 0.55, 33.02], [-7.97, 3.25, 32.63], [-4.58, -3.0, 32.61], [-3.09, 5.98, 32.53], [-3.31, -2.13, 32.14], [-3.55, 7.45, 32.05], [-5.45, 3.03, 32.03], [-6.64, 5.36, 31.63], [-6.83, 3.76, 31.55], [-3.18, 7.73, 30.49], [-7.14, 3.47, 29.96], [-3.01, 7.58, 28.89], [-4.0, 6.47, 28.22], [-3.81, -0.28, 29.01], [-7.17, 3.92, 28.37], [-3.39, 4.04, 28.86], [-5.75, 4.48, 27.84], [-4.19, 4.92, 27.78], [-6.16, 0.77, 28.45], [-7.59, 2.6, 27.48], [-7.59, 0.96, 27.75], [-3.61, -0.12, 26.42], [-7.4, -5.09, 46.41], [-7.39, -5.99, 45.17], [-2.66, 8.57, 45.21], [-3.14, 1.5, 44.63], [-1.64, 5.13, 44.29], [-5.72, -2.02, 44.4], [-7.73, -0.46, 44.36], [-6.09, -0.41, 44.16], [-0.63, 1.17, 43.81], [-1.64, 3.62, 43.98], [-1.98, 1.99, 43.67], [-3.0, 7.95, 42.62], [-2.47, 1.97, 42.14], [-5.74, -0.59, 41.09], [-6.58, -1.97, 41.08], [-1.43, 7.15, 40.67], [-2.67, 2.5, 40.65], [-6.74, -4.56, 40.56], [-1.4, 3.37, 40.17], [-7.2, -3.09, 40.09], [-1.69, -1.1, 40.07], [-2.88, 1.23, 39.68], [-3.07, -0.37, 39.64], [-6.72, -2.77, 38.58], [-3.45, -0.8, 38.14], [-6.69, -3.34, 37.07], [-7.54, -4.72, 37.04], [-2.38, 4.4, 36.65], [-3.62, -0.25, 36.63], [-2.14, 8.73, 36.54], [-2.35, 0.62, 36.16], [-0.74, 0.57, 36.07], [-7.28, -2.24, 36.05], [-8.47, 0.08, 35.66], [-1.24, 4.9, 35.63], [-0.26, 0.89, 34.56], [-1.62, 4.47, 34.12], [-0.23, 0.32, 33.06], [-2.93, 8.58, 33.02], [-3.34, 1.65, 32.63], [-1.8, 5.02, 32.61], [-5.87, -2.05, 32.53], [-7.94, -0.53, 32.14], [-6.33, -0.58, 32.05], [-0.82, 1.42, 32.03], [-2.01, 3.77, 31.65], [-2.17, 2.17, 31.66], [-5.8, -0.43, 30.58], [-2.41, 1.89, 30.09], [-5.39, -0.5, 29.07], [-5.81, -1.87, 28.31], [-1.49, 7.09, 28.65], [-2.29, 2.88, 28.83], [-6.38, -4.5, 28.13], [-0.87, 3.58, 28.54], [-6.86, -3.0, 27.77], [-1.47, -0.64, 28.1], [-2.69, 1.82, 27.65], [-2.85, 0.18, 27.8], [-7.53, -0.03, 26.47]], "relaxed_positions_A": [[-5.56, -1.07, 7.35], [-3.71, -2.14, 7.97], [-5.56, -3.21, 9.87], [-5.56, -1.07, 11.76], [-3.71, -2.14, 12.38], [-5.56, -1.07, 14.05], [-3.71, -2.14, 14.62], [-5.56, -3.21, 16.45], [-5.56, -1.07, 18.29], [-3.71, -2.14, 18.85], [-5.57, -1.06, 20.52], [-3.72, -2.14, 21.08], [-5.57, -3.17, 22.86], [-5.48, -0.91, 25.13], [-3.82, -2.36, 25.24], [-7.41, 2.14, 7.35], [-5.56, 1.07, 7.97], [-7.41, 0.0, 9.87], [-7.41, 2.14, 11.76], [-5.56, 1.07, 12.38], [-7.41, 2.14, 14.05], [-5.56, 1.07, 14.62], [-7.41, 0.0, 16.45], [-7.41, 2.14, 18.29], [-5.56, 1.07, 18.85], [-7.4, 2.12, 20.52], [-5.55, 1.08, 21.09], [-7.39, -0.05, 23.02], [-7.42, 2.17, 24.75], [-5.54, 1.31, 25.28], [-3.71, 2.14, 7.35], [-1.85, 1.07, 7.97], [-3.71, 0.0, 9.87], [-3.71, 2.14, 11.76], [-1.85, 1.07, 12.38], [-3.71, 2.14, 14.05], [-1.85, 1.07, 14.62], [-3.71, 0.0, 16.45], [-3.71, 2.14, 18.29], [-1.85, 1.07, 18.85], [-3.68, 2.14, 20.53], [-1.85, 1.06, 21.09], [-3.76, 0.02, 22.94], [-3.55, 1.9, 24.93], [-1.6, 1.0, 25.19], [-5.56, 5.35, 7.35], [-3.71, 4.28, 7.97], [-5.56, 3.21, 9.87], [-5.56, 5.35, 11.76], [-3.71, 4.28, 12.38], [-5.56, 5.35, 14.05], [-3.71, 4.28, 14.62], [-5.56, 3.21, 16.45], [-5.56, 5.35, 18.29], [-3.71, 4.28, 18.85], [-5.55, 5.36, 20.51], [-3.71, 4.28, 21.1], [-5.5, 3.2, 22.9], [-5.66, 5.34, 24.62], [-3.71, 4.79, 26.01], [-7.41, -4.28, 7.35], [-7.41, 4.28, 7.97], [-0.0, 0.0, 9.87], [-7.41, -4.28, 11.76], [-7.41, 4.28, 12.38], [-7.41, -4.28, 14.05], [-7.41, 4.28, 14.62], [0.0, 0.0, 16.45], [-7.41, -4.28, 18.29], [-7.41, 4.28, 18.85], [-7.44, -4.26, 20.53], [-7.41, 4.28, 21.08], [-1.84, 9.57, 22.8], [-7.32, -4.41, 24.55], [-7.39, 4.26, 25.17], [-1.85, 5.35, 7.35], [-7.41, -2.14, 7.97], [-1.85, 3.21, 9.87], [-1.86, 5.35, 11.76], [-7.41, -2.14, 12.38], [-1.85, 5.35, 14.05], [-7.41, -2.14, 14.62], [-1.85, 3.21, 16.45], [-1.85, 5.35, 18.29], [-7.41, -2.14, 18.85], [-1.85, 5.34, 20.53], [-7.41, -2.13, 21.1], [-1.89, 3.34, 23.13], [-1.85, 5.7, 24.89], [-6.91, -2.76, 25.98], [-1.85, -1.07, 7.35], [-1.85, 7.49, 7.97], [-3.71, 6.42, 9.87], [-1.86, -1.07, 11.76], [-1.85, 7.49, 12.38], [-1.85, -1.07, 14.05], [-1.85, 7.49, 14.62], [-3.71, 6.42, 16.45], [-1.85, -1.07, 18.29], [-1.85, 7.49, 18.85], [-1.87, -1.07, 20.52], [-1.85, 7.48, 21.08], [-3.7, 6.39, 22.93], [-2.04, -1.07, 24.73], [-2.06, 7.71, 25.28], [-4.61, 2.96, 46.19], [-4.6, 2.05, 44.95], [-5.42, 0.57, 44.99], [-7.75, 3.13, 44.41], [-4.4, -2.87, 44.07], [-2.92, 6.02, 44.18], [-3.08, -2.04, 44.14], [-3.29, 7.63, 43.94], [-5.24, 2.79, 43.59], [-6.26, 5.25, 43.76], [-6.6, 3.62, 43.45], [-5.76, -0.05, 42.4], [-7.08, 3.6, 41.92], [-2.94, 7.45, 40.87], [-3.79, 6.07, 40.86], [-4.19, -0.85, 40.45], [-7.29, 4.13, 40.43], [-3.95, 3.48, 40.34], [-6.01, 5.0, 39.95], [-4.41, 4.95, 39.87], [-6.31, 0.53, 39.85], [-7.5, 2.86, 39.46], [-7.68, 1.26, 39.42], [-3.93, 5.27, 38.36], [-8.06, 0.82, 37.92], [-3.9, 4.7, 36.85], [-4.74, 3.33, 36.82], [-5.15, -3.6, 36.43], [-8.24, 1.37, 36.41], [-4.9, 0.73, 36.32], [-6.97, 2.24, 35.94], [-5.36, 2.2, 35.85], [-4.48, 5.8, 35.83], [-3.82, -1.5, 35.44], [-4.0, -3.1, 35.41], [-4.88, 2.52, 34.34], [-4.38, -3.53, 33.9], [-4.85, 1.95, 32.84], [-5.7, 0.57, 32.8], [-7.95, 3.28, 32.41], [-4.56, -2.98, 32.39], [-3.07, 6.0, 32.31], [-3.29, -2.11, 31.92], [-3.53, 7.47, 31.83], [-5.44, 3.05, 31.81], [-6.63, 5.38, 31.42], [-6.81, 3.77, 31.33], [-3.15, 7.79, 30.28], [-7.12, 3.44, 29.75], [-3.04, 7.61, 28.67], [-4.08, 6.51, 28.09], [-3.82, -0.29, 28.75], [-7.16, 3.87, 28.15], [-3.36, 4.09, 28.62], [-5.74, 4.47, 27.64], [-4.21, 4.98, 27.57], [-6.21, 0.67, 28.21], [-7.57, 2.55, 27.25], [-7.62, 0.9, 27.49], [-3.62, -0.12, 26.16], [-7.39, -5.07, 46.19], [-7.37, -5.97, 44.95], [-2.64, 8.6, 44.99], [-3.12, 1.52, 44.41], [-1.62, 5.15, 44.07], [-5.7, -2.0, 44.18], [-7.71, -0.43, 44.14], [-6.07, -0.39, 43.94], [-0.61, 1.19, 43.59], [-1.63, 3.65, 43.76], [-1.96, 2.01, 43.45], [-2.98, 7.97, 42.4], [-2.45, 1.99, 41.92], [-5.72, -0.57, 40.87], [-6.57, -1.95, 40.86], [-1.41, 7.18, 40.45], [-2.65, 2.52, 40.43], [-6.72, -4.54, 40.34], [-1.38, 3.39, 39.95], [-7.19, -3.07, 39.87], [-1.68, -1.07, 39.85], [-2.86, 1.25, 39.46], [-3.05, -0.35, 39.42], [-6.71, -2.75, 38.36], [-3.43, -0.78, 37.92], [-6.68, -3.32, 36.85], [-7.52, -4.7, 36.82], [-2.37, 4.42, 36.43], [-3.61, -0.23, 36.41], [-2.12, 8.75, 36.32], [-2.34, 0.64, 35.94], [-0.73, 0.59, 35.85], [-7.26, -2.22, 35.83], [-8.45, 0.11, 35.44], [-1.23, 4.92, 35.41], [-0.25, 0.92, 34.34], [-1.6, 4.49, 33.9], [-0.22, 0.34, 32.84], [-2.92, 8.6, 32.8], [-3.32, 1.67, 32.41], [-1.78, 5.04, 32.39], [-5.85, -2.02, 32.31], [-7.92, -0.51, 31.92], [-6.31, -0.55, 31.83], [-0.81, 1.44, 31.81], [-1.99, 3.78, 31.44], [-2.16, 2.19, 31.42], [-5.74, -0.37, 30.39], [-2.42, 1.91, 29.86], [-5.39, -0.54, 28.86], [-5.8, -1.97, 28.22], [-1.53, 7.08, 28.4], [-2.31, 2.88, 28.57], [-6.39, -4.57, 27.94], [-0.87, 3.54, 28.29], [-6.83, -3.05, 27.57], [-1.48, -0.61, 27.87], [-2.76, 1.84, 27.41], [-2.87, 0.19, 27.53], [-7.58, -0.1, 26.22]], "largest_force_eV_per_A": 0.06}, "notes_on_the_results": {"warnings": ["The slab of Tm₂O₂S carries a field, by which its levels are put 0.16 eV higher at the interface than in its middle. The values are less sure for that.", "Alone, the slab of SiO₂ has states deep in its gap, as a face that isn't fully reconstructed does. Its bare levels, the dipole and the work may therefore be far from a real surface's, and so may the line-up where the crystals hardly bond."]}, "run_times": ["structure search with the learned potential PET-MAD and D3 (225 atoms): 725 s on 16 vCPUs (AMD EPYC).", "r²SCAN+rVV10 potentials and edges of a bulk crystal in our DFT code, 2 runs (5 to 12 atoms): 4 to 8 s each on 16 vCPUs (AMD EPYC, Intel Xeon).", "HSE06 band edges of a bulk crystal in our DFT code (5 atoms): 21 s on 16 vCPUs (AMD EPYC).", "HSE06 band edges of a bulk crystal in our DFT code (12 atoms): 8 s on 16 vCPUs (AMD EPYC).", "r²SCAN+rVV10 relaxation of a slab in our DFT code, 3 runs (105 to 225 atoms): 122 to 763 s each on 16 vCPUs (AMD EPYC, Intel Xeon).", "r²SCAN+rVV10 single point of a slab in our DFT code (225 atoms): 251 s on 60 vCPUs (Intel Xeon).", "r²SCAN+rVV10 single point of a slab in our DFT code, 2 runs (105 to 120 atoms): 68 to 180 s each on 16 vCPUs (AMD EPYC)."]}